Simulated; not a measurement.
{"series": "Adsorption of the radicals CH3, NH2, OH and F on α-cristobalite SiO₂(101) with 4.9 Si–CH₃ per nm²", "what_changes": "the element", "about": "These values are gathered from the members' own records, and the series may have further members that aren't given here. A pair of members is compared in the methods that have both. The methods disagree on it if two put it in opposite orders, each by more than any stated margin, and it's otherwise too close to tell if one is within that margin. Signs are counted likewise. A percentage is null where the mean size is within the margin. Agreement between methods doesn't show that they're right.", "quantities": [{"quantity": "adsorption energy, in eV", "methods_and_checks": ["Plane-wave PAW DFT, with one adsorbate in a periodic slab's cell. A learned potential proposed the poses, r²SCAN+rVV10 relaxed the best, and the other functionals took its lowest structure, which they relaxed again on metals and left as it was elsewhere, so another form may be lower in them. Each value is for the lowest structure found in which the adsorbate stays whole, counted from the clean slab and the free adsorbate, and is negative for binding. A member that reacted in every start, or in effect in its lowest structure, is missing. Reactions weren't searched for and no barrier was calculated, so a member with no remark on a lower product may be only metastable too. Members can also differ in their cell, as each one's coverage shows, and unlike surfaces in their slab's thickness and in how fully they're ended."], "members": [{"member": "NH2", "note": "0.6 per nm²; no bond to the surface; its class is unchecked against measurements", "r²SCAN+rVV10": -0.29, "rev-vdW-DF2": -0.23, "RPBE-D3": -0.28, "HSE06-D3": -0.25, "ωB97M-V": -0.28}, {"member": "OH", "note": "0.6 per nm²; hydrogen-bonded; the search also met a lower product of a reaction, at -2.10 eV in r²SCAN+rVV10; its class is unchecked against measurements", "r²SCAN+rVV10": -0.38, "rev-vdW-DF2": -0.32, "RPBE-D3": -0.32, "HSE06-D3": -0.28, "ωB97M-V": -0.34}, {"member": "F", "note": "0.6 per nm²; F bonded to the surface's Si at 1.60 Å, with 1 Si–O bond of the slab opened; the search also met a lower product of a reaction, at -3.20 eV in r²SCAN+rVV10; its class is unchecked against measurements", "r²SCAN+rVV10": -0.82, "rev-vdW-DF2": -0.91, "RPBE-D3": -0.78, "HSE06-D3": -0.56, "ωB97M-V": -0.6}], "agreement": {"margin": 0.05, "all methods": {"on_each_member's_sign": {"agree": 3, "disagree": 0}, "on_each_pair's_order": {"agree": 2, "disagree": 0, "too_close_to_tell": 1}}, "rev-vdW-DF2 against r²SCAN+rVV10": {"on_each_member's_sign": {"agree": 3, "disagree": 0}, "on_each_pair's_order": {"agree": 3, "disagree": 0}, "mean_difference": 0.01, "mean_absolute_difference_as_percent_of_the_mean_size": 14.1, "mean_absolute_difference_in_changes_between_members_as_percent_of_their_mean_size": 28.3}, "RPBE-D3 against r²SCAN+rVV10": {"on_each_member's_sign": {"agree": 3, "disagree": 0}, "on_each_pair's_order": {"agree": 2, "disagree": 0, "too_close_to_tell": 1}, "mean_difference": 0.0367, "mean_absolute_difference_as_percent_of_the_mean_size": 7.4, "mean_absolute_difference_in_changes_between_members_as_percent_of_their_mean_size": 9.4}, "HSE06-D3 against r²SCAN+rVV10": {"on_each_member's_sign": {"agree": 3, "disagree": 0}, "on_each_pair's_order": {"agree": 2, "disagree": 0, "too_close_to_tell": 1}, "mean_difference": 0.133, "mean_absolute_difference_as_percent_of_the_mean_size": 26.8, "mean_absolute_difference_in_changes_between_members_as_percent_of_their_mean_size": 41.5}, "ωB97M-V against r²SCAN+rVV10": {"on_each_member's_sign": {"agree": 3, "disagree": 0}, "on_each_pair's_order": {"agree": 3, "disagree": 0}, "mean_difference": 0.09, "mean_absolute_difference_as_percent_of_the_mean_size": 18.1, "mean_absolute_difference_in_changes_between_members_as_percent_of_their_mean_size": 39.6}}}]}